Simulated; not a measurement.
{"material": "amorphous Ta₄₁Si₃₆Y₁₃Ti₁₀ oxynitride with 31% N", "family": "silicate, aluminate and oxynitride glasses", "design": {"Al": 0, "Mg": 0, "Sr": 0, "La": 0, "Y": 13, "Sc": 0, "Ta": 41, "Ti": 10, "nitrogen": 31}, "nominal_atomic_percent": {"Ta": 14.37, "Si": 12.62, "Y": 4.56, "Ti": 3.5, "O": 44.81, "N": 20.13}, "method": "One small cell of this glass, which a learned potential quenched from the melt. r²SCAN in the DFT code relaxed the atoms without spin, in a cell whose volume the potential had set, and HSE06 was run on the result. A gap lies between a cell's highest filled and lowest empty levels at Γ, so tail and defect states count. The formation energy is from the elements' crystals and O₂ and N₂ molecules, with no correction. The quench is many orders of magnitude faster than any real melt's, and the glass has no hydrogen or pores, so a deposited film may be denser or lighter. This composition may crystallise, unmix or lose nitrogen when it is really melted.", "check_against_measurements": "None of these values has been checked against measurements.", "atoms_in_the_cell": {"N": 16, "O": 36, "Si": 10, "Ta": 11, "Ti": 4, "Y": 3}, "shows_crystalline_order": false, "formation_energy_ev_per_atom": -2.394, "r2scan_gap_ev": 2.457, "hse06_gap_ev": 3.302, "relaxation": {"converged": true, "steps": 17, "energy_change_ev": -0.466, "largest_force_left_ev_per_angstrom": 0.031}, "structure_from_the_learned_potential": {"cubic_cell_side_angstrom": 10.293, "positions_angstrom": {"N": [[5.792, 1.644, 8.384], [7.871, 8.991, 4.393], [1.721, 8.066, 7.074], [9.698, 7.617, 6.167], [6.697, 6.511, 5.194], [4.897, 6.202, 7.396], [3.054, 6.873, 9.325], [4.096, 9.691, 7.952], [1.545, 3.891, 10.237], [4.6, 7.803, 2.427], [7.318, 0.381, 9.95], [8.643, 4.419, 5.501], [5.869, 3.677, 6.475], [1.875, 7.746, 3.824], [7.107, 4.261, 9.166], [0.331, 6.809, 0.713]], "O": [[0.661, 2.06, 2.052], [3.029, 3.222, 3.199], [5.32, 9.909, 4.51], [9.791, 8.213, 8.873], [2.623, 5.866, 1.493], [3.175, 9.134, 0.467], [0.294, 2.795, 4.477], [6.605, 2.493, 1.092], [9.046, 8.838, 1.147], [7.987, 6.762, 10.091], [7.665, 0.462, 2.381], [2.621, 9.825, 5.213], [2.929, 1.556, 0.497], [5.16, 0.417, 1.331], [3.11, 0.039, 2.764], [7.517, 4.932, 1.54], [8.765, 1.541, 7.724], [6.767, 9.605, 6.783], [4.357, 5.252, 4.793], [6.233, 3.597, 3.483], [5.598, 8.413, 9.723], [4.205, 7.71, 5.588], [0.459, 0.327, 6.301], [3.054, 2.48, 5.87], [8.604, 2.977, 2.837], [7.258, 1.345, 5.17], [9.238, 2.542, 10.201], [0.544, 2.918, 7.151], [9.484, 7.098, 3.258], [0.482, 5.902, 8.179], [0.174, 9.964, 3.775], [3.925, 3.619, 8.982], [1.046, 1.153, 8.8], [0.393, 4.686, 2.705], [5.419, 5.753, 0.246], [1.597, 5.037, 5.226]], "Si": [[6.793, 10.054, 5.187], [5.149, 6.338, 5.709], [9.307, 7.686, 0.061], [0.084, 1.369, 7.465], [3.552, 0.22, 1.199], [7.054, 5.48, 0.08], [10.188, 3.178, 2.944], [6.699, 0.792, 1.156], [0.234, 7.439, 7.631], [7.232, 3.517, 2.216]], "Ta": [[8.367, 7.167, 4.828], [1.007, 6.48, 2.548], [4.353, 7.526, 0.53], [1.524, 5.768, 9.827], [5.407, 4.44, 8.13], [0.972, 8.794, 5.293], [7.124, 3.256, 5.179], [3.866, 8.753, 3.89], [3.562, 7.876, 7.652], [7.613, 2.189, 9.097], [6.003, 9.99, 8.472]], "Ti": [[0.732, 2.245, 0.114], [3.089, 4.0, 4.836], [8.92, 9.5, 2.864], [0.122, 4.125, 5.872]], "Y": [[1.911, 1.288, 4.135], [3.341, 1.618, 7.976], [3.518, 3.735, 1.066]]}}, "structure_relaxed_by_dft": {"cubic_cell_side_angstrom": 10.293, "positions_angstrom": {"N": [[5.827, 1.643, 8.296], [7.903, 8.875, 4.425], [1.673, 8.121, 7.122], [9.745, 7.527, 6.141], [6.708, 6.616, 5.541], [4.722, 6.025, 7.444], [3.042, 6.915, 9.363], [4.118, 9.655, 8.023], [1.582, 3.928, 10.236], [4.598, 7.853, 2.486], [7.346, 0.344, 9.95], [8.665, 4.627, 5.218], [5.943, 3.619, 6.312], [1.907, 7.722, 3.857], [7.0, 4.214, 9.175], [0.301, 6.852, 0.728]], "O": [[0.698, 2.078, 2.042], [3.042, 3.233, 3.189], [5.379, 9.872, 4.572], [9.695, 8.237, 8.879], [2.577, 5.886, 1.51], [3.159, 9.162, 0.51], [0.283, 2.813, 4.456], [6.711, 2.423, 1.038], [8.907, 8.808, 1.137], [7.934, 6.709, 10.055], [7.628, 0.383, 2.454], [2.582, 9.821, 5.259], [2.907, 1.569, 0.534], [5.153, 0.444, 1.289], [3.142, 0.054, 2.815], [7.54, 4.885, 1.501], [8.745, 1.553, 7.76], [6.837, 9.591, 6.826], [4.433, 5.327, 4.704], [6.255, 3.517, 3.419], [5.637, 8.438, 9.861], [4.18, 7.714, 5.676], [0.448, 0.485, 6.236], [3.033, 2.507, 5.866], [8.616, 2.926, 2.852], [7.372, 1.297, 5.148], [9.317, 2.568, 10.167], [0.338, 3.086, 7.069], [9.537, 7.207, 3.232], [0.466, 5.953, 8.262], [0.175, 9.928, 3.754], [3.958, 3.496, 8.938], [1.092, 1.321, 8.696], [0.315, 4.712, 2.699], [5.368, 5.759, 0.363], [1.678, 5.042, 5.138]], "Si": [[6.869, 10.003, 5.218], [5.109, 6.323, 5.795], [9.22, 7.675, 0.061], [0.056, 1.502, 7.402], [3.542, 0.244, 1.24], [6.974, 5.448, 0.073], [10.203, 3.176, 2.919], [6.729, 0.707, 1.18], [0.183, 7.473, 7.661], [7.276, 3.466, 2.163]], "Ta": [[8.365, 6.941, 4.907], [0.974, 6.493, 2.573], [4.351, 7.577, 0.575], [1.518, 5.826, 9.868], [5.405, 4.287, 8.02], [0.969, 8.775, 5.216], [7.227, 3.219, 5.07], [3.89, 8.785, 3.932], [3.489, 7.861, 7.667], [7.618, 2.149, 9.163], [6.002, 10.017, 8.466]], "Ti": [[0.796, 2.288, 0.096], [3.191, 4.03, 4.801], [8.89, 9.366, 2.917], [0.122, 4.242, 5.728]], "Y": [[1.885, 1.308, 4.188], [3.341, 1.556, 7.898], [3.559, 3.771, 1.039]]}}, "run_times": ["a learned potential's quench at 7 K/ps in LAMMPS, 4 melts to a run, 4 runs (399 to 400 atoms): 3,602 to 4,398 s each on 4 vCPUs (AMD EPYC).", "a learned potential's quench of 6 small cells in LAMMPS (80 atoms): 183 s on 4 vCPUs (AMD EPYC).", "r²SCAN relaxation, 6 runs (77 to 80 atoms): 41 to 115 s each on 16 vCPUs (AMD EPYC, Intel Xeon).", "r²SCAN single point, 6 runs (77 to 80 atoms): 7 to 14 s each on 16 vCPUs (AMD EPYC, Intel Xeon).", "HSE06 single point, 6 runs (77 to 80 atoms): 20 to 33 s each on 16 vCPUs (AMD EPYC, Intel Xeon)."]}